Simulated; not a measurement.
{"material": "perovskite BaTiO₃ with 4 Ca for Ba and 4 Hf for Ti in 8 formula units, with its cations in a quasi-random order, stress-free", "wanted": "its energy against competing phases", "series": ["perovskite ATiO₃ with 4 Ca for A and 4 Hf for Ti in 8 formula units, with its cations in a quasi-random order, stress-free: A changes", "perovskite BaTiO₃ with 4 M for Ba and 4 Hf for Ti in 8 formula units, with its cations in a quasi-random order, stress-free: M changes", "perovskite BaTiO₃ with 4 Ca for Ba and 4 M for Ti in 8 formula units, with its cations in a quasi-random order, stress-free: M changes", "perovskite BaTiO₃ with 4 Ca for Ba in 8 formula units, made neutral, with its cations in a quasi-random order, stress-free: what makes it neutral changes", "perovskite BaTiO₃ with n times 1 Ca for Ba and 1 Hf for Ti, with its cations in a quasi-random order, stress-free: the share changes"], "method": "Plane-wave PAW DFT in VASP 6.6.1 (a patched build, r10), at 0 K and without spin, in a neutral periodic cell, Ba₄Ca₄Ti₄Hf₄O₂₄. It has a cutoff of 600 eV, mostly the GW potentials, a correction for Pulay stress, and 8 k-points, moved a quarter of a step off Γ. Its cations' order is the one in that cell whose pair correlations are nearest to a random alloy's. The learned potential PET-MAD searched for distortions from 34 shaken starts, and PBEsol relaxed its lowest 3 minima and went on from the lowest. As the cell repeats, its added Ca and Hf atoms form an endless network of sites under 4 Å apart. Each functional relaxed the atoms and the lattice itself, and went on downhill wherever a vibration at Γ was unstable, alone or with a strain, whose stiffness was taken from the learned potential. So only distortions with this cell's period were tried. Each other phase has its own search and relaxations, in a cell and on a k-mesh of its own. HSE06's energies are for the r²SCAN+rVV10 structures, as PBEsol's on a fine k-mesh plus the hybrid's change from it on a coarse one.", "definitions": "A formula unit is that of the undoped host, BaTiO₃, with its share of any added or missing atoms. Energies have no zero-point or thermal part, and no surfaces. A cell's framework is the bonds of the cations on Ti's sites, up to 1.3 times each one's mean length. The cell counts as its phase while it keeps most of the ideal framework's bonds, gains few others, and keeps roughly its shape, so it may be tilted, distorted, or rebuilt around a dopant. Coordinations are Hoppe's effective ones. Other compounds of these elements, which weren't tried, may lie lower.", "known_errors": ["These energies have no check against measurements for such oxides.", "In four cases, finer k-meshes moved these energies by up to 1.5 meV per formula unit (6% of that difference), and HSE06's by up to 4 meV (1% of that one).", "A doped cell is one arrangement, and not an average over them. So the arrangement, and the cell's shape, can decide the sign of a change, and of a trend with the share.", "The learned potential slightly favours polar forms. Of the first 135 cells that were searched again from another seed, two ended lower, by 1 and 4 meV per formula unit. "], "a_formula_unit_could_split_into": {"perovskite BaTiO₃": 0.5, "perovskite CaHfO₃": 0.5}, "its energy over the compounds into which it could split, in meV per formula unit": {"r²SCAN+rVV10": 194.9, "PBEsol": 182.9, "LDA": 207.0, "HSE06": 169.8, "methods_agree_on_the_sign": "yes"}, "each_phase_in_r²SCAN+rVV10": {"perovskite": {"space_group": "P1", "a_b_c_A": [4.0, 4.055, 3.979], "volume_per_formula_unit_A3": 64.54, "mean_bond_A_and_coordination": {"Ba": [2.81, 10.5], "Ca": [2.54, 7.6], "Ti": [1.939, 5.1], "Hf": [2.069, 5.9]}, "framework's_bonds": {"ideal": 48, "lost": 0, "new": 0}, "largest_shift_from_an_ideal_site_A": 0.57, "HSE06_gap_eV": 4.14}, "perovskite BaTiO₃": {"space_group": "R3m", "a_b_c_A": [4.005, 4.005, 4.007], "volume_per_formula_unit_A3": 64.27, "mean_bond_A_and_coordination": {"Ba": [2.829, 11.9], "Ti": [1.952, 5.1]}, "framework's_bonds": {"ideal": 24, "lost": 0, "new": 0}, "largest_shift_from_an_ideal_site_A": 0.19, "HSE06_gap_eV": 3.87}, "perovskite CaHfO₃": {"space_group": "Pnma", "a_b_c_A": [3.98, 3.98, 3.971], "volume_per_formula_unit_A3": 62.87, "mean_bond_A_and_coordination": {"Ca": [2.443, 6.4], "Hf": [2.079, 6.0]}, "framework's_bonds": {"ideal": 24, "lost": 0, "new": 0}, "largest_shift_from_an_ideal_site_A": 0.62, "HSE06_gap_eV": 6.17}}, "run_times": ["a search with the learned potential PET-MAD, 3 runs (20 to 40 atoms): 56 to 213 s each on 16 vCPUs (AMD EPYC, Intel Xeon).", "PBEsol relaxation in VASP, 4 runs (40 atoms): 317 to 813 s each on 32 vCPUs (AMD EPYC, Intel Xeon).", "PBEsol forces on displaced atoms in VASP, 13 runs (40 atoms): 1,798 to 3,992 s each on 32 vCPUs (AMD EPYC, Intel Xeon).", "r²SCAN+rVV10 relaxation in VASP (40 atoms): 1,536 s on 32 vCPUs (AMD EPYC).", "PBEsol permittivity and Born charges by perturbation theory in VASP, 2 runs (40 atoms): 1,158 to 1,610 s each on 32 vCPUs (AMD EPYC).", "r²SCAN+rVV10 forces on displaced atoms in VASP, 11 runs (40 atoms): 767 to 1,980 s each on 32 vCPUs (AMD EPYC, Intel Xeon).", "r²SCAN+rVV10 relaxation under constant forces in VASP, 5 runs (40 atoms): 1,258 to 2,101 s each on 32 vCPUs (AMD EPYC, Intel Xeon).", "r²SCAN+rVV10 levels on a fine mesh in VASP (40 atoms): 949 s on 32 vCPUs (Intel Xeon).", "PBEsol relaxation under constant forces in VASP, 3 runs (40 atoms): 245 to 1,252 s each on 32 vCPUs (AMD EPYC, Intel Xeon).", "PBEsol levels on a fine mesh in VASP, 2 runs (40 atoms): 398 to 451 s each on 32 vCPUs (Intel Xeon).", "LDA relaxation in VASP (40 atoms): 570 s on 32 vCPUs (AMD EPYC).", "LDA forces on displaced atoms in VASP, 4 runs (40 atoms): 188 to 2,008 s each on 32 vCPUs (AMD EPYC, Intel Xeon).", "LDA permittivity and Born charges by perturbation theory in VASP (40 atoms): 1,358 s on 32 vCPUs (AMD EPYC).", "LDA relaxation under constant forces in VASP, 2 runs (40 atoms): 644 to 1,002 s each on 32 vCPUs (AMD EPYC).", "LDA levels on a fine mesh in VASP (40 atoms): 733 s on 32 vCPUs (AMD EPYC).", "HSE06 single point in VASP, 3 runs (20 to 40 atoms): 391 to 1,490 s each on 32 vCPUs (AMD EPYC).", "dielectric-dependent hybrid single point in VASP (40 atoms): 1,633 s on 32 vCPUs (Intel Xeon).", "PBEsol relaxation in VASP, 6 runs (20 atoms): 111 to 265 s each on 16 vCPUs (AMD EPYC, Intel Xeon).", "PBEsol forces on displaced atoms in VASP, 4 runs (20 atoms): 459 to 845 s each on 16 vCPUs (AMD EPYC, Intel Xeon).", "r²SCAN+rVV10 relaxation in VASP, 2 runs (20 atoms): 628 to 703 s each on 16 vCPUs (AMD EPYC).", "PBEsol permittivity and Born charges by perturbation theory in VASP, 2 runs (20 atoms): 519 to 1,120 s each on 16 vCPUs (AMD EPYC, Intel Xeon).", "r²SCAN+rVV10 forces on displaced atoms in VASP, 4 runs (20 atoms): 689 to 859 s each on 16 vCPUs (AMD EPYC).", "LDA relaxation in VASP, 2 runs (20 atoms): 174 to 231 s each on 16 vCPUs (AMD EPYC, Intel Xeon).", "LDA forces on displaced atoms in VASP, 3 runs (20 atoms): 153 to 547 s each on 16 vCPUs (AMD EPYC).", "PBEsol levels on a fine mesh in VASP, 2 runs (20 atoms): 204 to 291 s each on 16 vCPUs (AMD EPYC)."]}